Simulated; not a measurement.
{"formula": "Ca5In2As", "space_group": "I4/mcm", "property": "Bader charges", "method": {"name": "r²SCAN, with Bader's analysis of the density", "program": "our DFT code", "known_error": "In our tests on over 100 crystals, our DFT code's and VASP's mean charges of an element differed by 0.01 e in the median, and by about 0.3 e at most, in perchlorates, where our DFT code's match a calculation with all the electrons."}, "notes": ["A Bader charge is not an oxidation state: in a salt it's usually smaller, and in an alloy it also counts how the atoms share the space.", "Our own script averages the atoms' charges, and gives any maximum of the density on a bond between two like atoms of a non-metal or metalloid to those atoms.", "Electrons between the atoms, as in an electride, count as an atom's unless the density has a maximum there."], "caution": "The crystal's structure or ground state is in some doubt; see the notes after the results.", "values": {"mean_charges_e": {"Ca": 1.28, "In": -1.88, "As": -2.27}, "mean_basin_volumes_Å3": {"Ca": 17.5, "In": 47.4, "As": 52.3}, "electrons_outside_the_atoms_per_formula_unit": 0.38}, "structure": {"cell": {"a": 7.864, "c": 15.659}, "sites": [["Ca", "4c", 0, 0, 0], ["Ca", "16l", 0.1703, 0.6703, 0.1526], ["In", "8h", 0.3719, 0.8719, 0], ["As", "4a", 0, 0, 0.25]], "relaxed_in": "r²SCAN", "starting_structure": "a guess, made by putting other elements into a known structure and scaling its cell"}, "ground_state": {"method": "r²SCAN", "program": "our DFT code", "energy_above_hull_meV_per_atom": 127, "magnetic_order": "antiferromagnetic"}, "notes_on_the_results": {"notes": ["The density has maxima away from the nuclei, whose 0.38 electrons per formula unit belong to no atom.", "The basins leave out 3% of the cell, where the density is under 0.001 electrons per bohr³ or belongs to no atom.", "The remaining notes are on the crystal's structure and ground state.", "Only some starts reach its moments, and DFT often gives such a metal moments that the real one lacks, so this one's may not be real."]}, "run_times": {"this_property": ["Our DFT code, r²SCAN single point with Bader charges (16 atoms, 200 k-points, spin-polarised): 82 s on 16 vCPUs (Intel Xeon)."]}}